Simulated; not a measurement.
{"formula": "GdTlPo2", "space_group": "R-3m", "property": "band gap", "method": {"name": "HSE06, without phonons or spin–orbit coupling", "program": "dft", "known_error": "In our tests on 56 compounds of Tl, Pb or Bi, HSE06 without spin–orbit coupling missed the measured gap by 0.5 eV on average, and was usually too wide."}, "notes": ["Whether the gap is direct is judged in the zone of the magnetic cell, which is twice as large as the crystal's primitive cell and folds its bands.", "Spin–orbit coupling, which is left out, may narrow or close this gap.", "In our tests on 27 insulators with polonium, it took 0.7 eV off the gap in the median, and up to 1.5.", "HSE06 with spin–orbit coupling isn't set up here for magnets.", "The remaining notes are on the crystal's structure and ground state.", "Nearly all the compounds of Po from which the hull is built are copies of like elements' compounds, so a missing competing phase is likelier than usual.", "The ground state's two gaps alone don't show whether spin–orbit coupling has inverted the bands.", "r²SCAN+rVV10 can choose the wrong magnetic order, or give one to a crystal that really has none."], "values": {"band_gap_eV": 0.8, "gap_type": "direct", "least_direct_gap_eV": 0.8, "band_gap_with_spin_orbit_eV": null}, "structure": {"cell": {"a": 4.54, "c": 24.64}, "sites": [["Gd", "3a", 0, 0, 0], ["Tl", "3b", 0, 0, 0.5], ["Po", "6c", 0, 0, 0.2592]], "relaxed_in": "r²SCAN+rVV10", "starting_structure": "a guess, made by putting other elements into another crystal's structure, with its cell estimated from like compounds, by learned potentials and a fit to DFT's volumes"}, "ground_state": {"method": "r²SCAN+rVV10", "program": "dft", "energy_above_hull_meV_per_atom": 0, "band_gap_eV": 0.7, "band_gap_with_spin_orbit_eV": 0.28, "magnetic_order": "antiferromagnetic"}, "run_times": {"this_property": ["HSE06 single point with band energies (8 atoms, 30 k-points, bands at 6 k-points, spin-polarised): 56 s on 16 vCPUs (AMD EPYC).", "PBEsol+U single point (8 atoms, 10 k-points, spin-polarised): 12 s on 4 vCPUs (Intel Xeon).", "HSE06 single point (8 atoms, 30 k-points, spin-polarised): 50 s on 16 vCPUs (Intel Xeon).", "Together these used 29 vCPU-minutes."]}}